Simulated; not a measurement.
{"series": "Diffusion of Co in place of Al, with one Al vacancy, along grain boundaries of Al3Sc (L12)", "what_changes": "the boundary", "about": "These values are gathered from the members' own records, and the series may have further members that aren't given here. A pair of members is compared in the methods that have both. The methods disagree on it if two put it in opposite orders, each by more than any stated margin, and it's otherwise too close to tell if one is within that margin. Signs are counted likewise. A percentage is null where the mean size is within the margin. Agreement between methods doesn't show that they're right.", "quantities": [{"quantity": "migration barrier in the easiest direction, in eV", "methods_and_checks": ["r²SCAN forms and saddles in the DFT code, from a learned potential's search, with the other methods as single points on those structures, scaled to their own lattices. They're at 0 K, with one defect in a small periodic cell. Each migration barrier counts from the lowest state in its own cell, so a boundary that binds the mover can have a higher one than the crystal and still carry more. A migration barrier leaves out the cost of forming the defect. Antisites weren't sought beside a guest, while one of the host's own defects stands for any small group that was found with that atom less or more. Too few measurements could be compared to pass or fail our migration barriers in conducting compounds. The mean error of r²SCAN was 1.56 eV for 3 loosely measured activation energies of guests in films of TiN (205% of their size, with all of ours too high). Such measurements disagree widely, and a film may have open gaps between its grains."], "members": [{"member": "Σ11 (113)[1-10] symmetric tilt boundary", "note": "At the boundary a lone Al vacancy's lowest form has antisites in r²SCAN. Those weren't sought systematically beside the guest, so the pair may be only metastable, and its values don't compare with that vacancy's.", "r²SCAN": 1.01, "PBEsol": 1.11, "RPBE": 0.99}, {"member": "Σ5 (210)[001] symmetric tilt boundary", "r²SCAN": 1.41, "PBEsol": 1.55, "RPBE": 1.34}, {"member": "Σ3 (112)[1-10] symmetric tilt boundary", "r²SCAN": 1.18, "PBEsol": 1.3, "RPBE": 1.17}, {"member": "Σ5 (310)[001] symmetric tilt boundary", "r²SCAN": 2.0, "PBEsol": 1.95, "RPBE": 1.84}], "agreement": {"margin": 0.05, "PBEsol against r²SCAN": {"on_each_member's_sign": {"agree": 4, "disagree": 0}, "on_each_pair's_order": {"agree": 6, "disagree": 0}, "mean_difference": 0.0775, "mean_absolute_difference_as_percent_of_the_mean_size": 7.3, "mean_absolute_difference_in_changes_between_members_as_percent_of_their_mean_size": 18.4}, "RPBE against r²SCAN": {"on_each_member's_sign": {"agree": 4, "disagree": 0}, "on_each_pair's_order": {"agree": 6, "disagree": 0}, "mean_difference": -0.065, "mean_absolute_difference_as_percent_of_the_mean_size": 4.6, "mean_absolute_difference_in_changes_between_members_as_percent_of_their_mean_size": 15.6}}}, {"quantity": "segregation energy of the lowest state, in eV (negative where it's bound)", "methods_and_checks": ["r²SCAN forms and saddles in the DFT code, from a learned potential's search, with the other methods as single points on those structures, scaled to their own lattices. They're at 0 K, with one defect in a small periodic cell. Each migration barrier counts from the lowest state in its own cell, so a boundary that binds the mover can have a higher one than the crystal and still carry more. A migration barrier leaves out the cost of forming the defect. Antisites weren't sought beside a guest, while one of the host's own defects stands for any small group that was found with that atom less or more. Too few measurements could be compared to pass or fail our migration barriers in conducting compounds. The mean error of r²SCAN was 1.56 eV for 3 loosely measured activation energies of guests in films of TiN (205% of their size, with all of ours too high). Such measurements disagree widely, and a film may have open gaps between its grains. "], "members": [{"member": "Σ11 (113)[1-10] symmetric tilt boundary", "note": "At the boundary a lone Al vacancy's lowest form has antisites in r²SCAN. Those weren't sought systematically beside the guest, so the pair may be only metastable, and its values don't compare with that vacancy's.", "r²SCAN": 0.07, "PBEsol": 0.09, "RPBE": 0.17}, {"member": "Σ5 (210)[001] symmetric tilt boundary", "r²SCAN": -2.06, "PBEsol": -2.49, "RPBE": -2.05}, {"member": "Σ3 (112)[1-10] symmetric tilt boundary", "r²SCAN": -0.56, "PBEsol": -0.68, "RPBE": -0.48}, {"member": "Σ5 (310)[001] symmetric tilt boundary", "r²SCAN": -2.37, "PBEsol": -2.49, "RPBE": -2.2}], "agreement": {"margin": 0.05, "PBEsol against r²SCAN": {"on_each_member's_sign": {"agree": 4, "disagree": 0}, "on_each_pair's_order": {"agree": 5, "disagree": 0, "too_close_to_tell": 1}, "mean_difference": -0.163, "mean_absolute_difference_as_percent_of_the_mean_size": 13.6, "mean_absolute_difference_in_changes_between_members_as_percent_of_their_mean_size": 15.3}, "RPBE against r²SCAN": {"on_each_member's_sign": {"agree": 4, "disagree": 0}, "on_each_pair's_order": {"agree": 6, "disagree": 0}, "mean_difference": 0.09, "mean_absolute_difference_as_percent_of_the_mean_size": 7.1, "mean_absolute_difference_in_changes_between_members_as_percent_of_their_mean_size": 5.7}}}, {"quantity": "migration barrier in the easiest direction less the perfect crystal's, in eV", "methods_and_checks": ["r²SCAN forms and saddles in the DFT code, from a learned potential's search, with the other methods as single points on those structures, scaled to their own lattices. They're at 0 K, with one defect in a small periodic cell. Each migration barrier counts from the lowest state in its own cell, so a boundary that binds the mover can have a higher one than the crystal and still carry more. A migration barrier leaves out the cost of forming the defect. Antisites weren't sought beside a guest, while one of the host's own defects stands for any small group that was found with that atom less or more. Too few measurements could be compared to pass or fail our migration barriers in conducting compounds. The mean error of r²SCAN was 1.56 eV for 3 loosely measured activation energies of guests in films of TiN (205% of their size, with all of ours too high). Such measurements disagree widely, and a film may have open gaps between its grains."], "members": [{"member": "Σ11 (113)[1-10] symmetric tilt boundary", "note": "At the boundary a lone Al vacancy's lowest form has antisites in r²SCAN. Those weren't sought systematically beside the guest, so the pair may be only metastable, and its values don't compare with that vacancy's.", "r²SCAN": -0.38, "PBEsol": -0.32, "RPBE": -0.25}, {"member": "Σ5 (210)[001] symmetric tilt boundary", "r²SCAN": 0.02, "PBEsol": 0.11, "RPBE": 0.1}, {"member": "Σ3 (112)[1-10] symmetric tilt boundary", "r²SCAN": -0.22, "PBEsol": -0.13, "RPBE": -0.07}, {"member": "Σ5 (310)[001] symmetric tilt boundary", "r²SCAN": 0.6, "PBEsol": 0.52, "RPBE": 0.6}], "agreement": {"margin": 0.05, "PBEsol against r²SCAN": {"on_each_member's_sign": {"agree": 3, "disagree": 0, "too_close_to_tell": 1}, "on_each_pair's_order": {"agree": 6, "disagree": 0}, "mean_difference": 0.04, "mean_absolute_difference_as_percent_of_the_mean_size": 26.2, "mean_absolute_difference_in_changes_between_members_as_percent_of_their_mean_size": 17.0}, "RPBE against r²SCAN": {"on_each_member's_sign": {"agree": 3, "disagree": 0, "too_close_to_tell": 1}, "on_each_pair's_order": {"agree": 6, "disagree": 0}, "mean_difference": 0.09, "mean_absolute_difference_as_percent_of_the_mean_size": 29.5, "mean_absolute_difference_in_changes_between_members_as_percent_of_their_mean_size": 15.7}}}, {"quantity": "activation energy of that mover's dilute flux in the easiest direction less the perfect crystal's, in eV (with the segregation energy counted)", "methods_and_checks": ["r²SCAN forms and saddles in the DFT code, from a learned potential's search, with the other methods as single points on those structures, scaled to their own lattices. They're at 0 K, with one defect in a small periodic cell. Each migration barrier counts from the lowest state in its own cell, so a boundary that binds the mover can have a higher one than the crystal and still carry more. A migration barrier leaves out the cost of forming the defect. Antisites weren't sought beside a guest, while one of the host's own defects stands for any small group that was found with that atom less or more. Too few measurements could be compared to pass or fail our migration barriers in conducting compounds. The mean error of r²SCAN was 1.56 eV for 3 loosely measured activation energies of guests in films of TiN (205% of their size, with all of ours too high). Such measurements disagree widely, and a film may have open gaps between its grains. "], "members": [{"member": "Σ11 (113)[1-10] symmetric tilt boundary", "note": "At the boundary a lone Al vacancy's lowest form has antisites in r²SCAN. Those weren't sought systematically beside the guest, so the pair may be only metastable, and its values don't compare with that vacancy's.", "r²SCAN": -0.31, "PBEsol": -0.23, "RPBE": -0.08}, {"member": "Σ5 (210)[001] symmetric tilt boundary", "r²SCAN": -2.04, "PBEsol": -2.37, "RPBE": -1.95}, {"member": "Σ3 (112)[1-10] symmetric tilt boundary", "r²SCAN": -0.77, "PBEsol": -0.81, "RPBE": -0.55}, {"member": "Σ5 (310)[001] symmetric tilt boundary", "r²SCAN": -1.77, "PBEsol": -1.97, "RPBE": -1.59}], "agreement": {"margin": 0.05, "PBEsol against r²SCAN": {"on_each_member's_sign": {"agree": 4, "disagree": 0}, "on_each_pair's_order": {"agree": 6, "disagree": 0}, "mean_difference": -0.123, "mean_absolute_difference_as_percent_of_the_mean_size": 13.3, "mean_absolute_difference_in_changes_between_members_as_percent_of_their_mean_size": 22.5}, "RPBE against r²SCAN": {"on_each_member's_sign": {"agree": 4, "disagree": 0}, "on_each_pair's_order": {"agree": 6, "disagree": 0}, "mean_difference": 0.18, "mean_absolute_difference_as_percent_of_the_mean_size": 14.7, "mean_absolute_difference_in_changes_between_members_as_percent_of_their_mean_size": 7.4}}}]}